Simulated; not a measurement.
{"formula": "Ba3Ge6O12N2", "space_group": "P-3", "property": "effective masses", "method": {"name": "r²SCAN without spin–orbit coupling or phonons, as the bare bands' conductivity masses, averaged over each edge's carriers at 300 K", "program": "The DFT code and BoltzTraP2 26.3.1", "known_error": "We have no test on bands as narrow as its holes', whose masses depend strongly on the functional, and whose real carriers often hop as small polarons, while in our tests the electrons' masses of 12 semiconductors were 8% off HSE06's."}, "notes": ["A carrier's mass is the harmonic mean over directions.", "The distance to the next band is the least at one k-point, among the states within 0.1 eV of the edge.", "The remaining notes are on the crystal's structure and ground state.", "The gap in r²SCAN is typically 20 to 30% too narrow, by our tests."], "structure": {"cell": {"a": 7.774, "c": 6.648}, "sites": [["Ba", "1a", 0, 0, 0], ["Ba", "2d", "1/3", "2/3", 0.1062], ["Ge", "6g", 0.1624, 0.4035, 0.6176], ["O", "6g", 0.0218, 0.3168, 0.3913], ["O", "6g", 0.0469, 0.3571, 0.8454], ["N", "2d", "1/3", "2/3", 0.5621]], "relaxed_in": "r²SCAN", "starting_structure": "a guess, made by putting other elements into another crystal's structure, and relaxing or resizing it with learned potentials"}, "values": {"electron_mass_mₑ": 0.42, "electron_masses_by_direction_mₑ": {"in the ab plane": 0.41, "along c": 0.46}, "electron_density_of_states_mass_mₑ": 0.42, "effective_density_of_conduction_states_at_300_K_per_cm3": 6.7e+18, "conduction_bottom_at": "Γ", "distance_to_the_next_conduction_band_eV": 1.93, "hole_mass_mₑ": 3.7, "hole_masses_by_direction_mₑ": {"in the ab plane": 4.8, "along c": 2.5}, "hole_density_of_states_mass_mₑ": 3.8, "effective_density_of_valence_states_at_300_K_per_cm3": 1.9e+20, "valence_top_at": "A", "distance_to_the_next_valence_band_eV": 0.01}, "ground_state": {"method": "r²SCAN", "program": "dft", "energy_above_hull_meV_per_atom": 0, "magnetic_order": "none"}, "run_times": {"this_property": ["r²SCAN single point with band energies, 5 runs (23 atoms, 36 k-points): from 10 s (bands at 34 k-points) to 33 s (bands at 320 k-points) on 16 vCPUs (AMD EPYC), summing to 95 s.", "BoltzTraP2, band interpolation and Boltzmann transport (23 atoms, 6 bands, 251 irreducible k-points): 6 s on 4 vCPUs (AMD EPYC).", "Together these used 26 vCPU-minutes."]}}